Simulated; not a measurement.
{"formula": "FrDyCdSe3", "space_group": "Cmcm", "property": "effective masses", "method": {"name": "r²SCAN+rVV10 without spin–orbit coupling or phonons, as the bare bands' conductivity masses, averaged over each edge's carriers at 300 K", "program": "Our DFT code and BoltzTraP2 26.3.1", "known_error": "We have no test with 4f electrons in the core, and in our tests against HSE06 with spin–orbit coupling, r²SCAN's mean masses were 8% off for the electrons of 12 semiconductors and 13% off for the holes of nine, which were mostly too light."}, "notes": ["A carrier's mass is the harmonic mean over directions.", "The distance to the next band is the least at one k-point, among the states within 0.1 eV of the edge.", "Spin–orbit coupling on its heavy atoms can change the masses markedly.", "Real 4f levels, which are left out, can lie within the gap, and then take the place of a band edge.", "The remaining notes are on the crystal's structure and ground state.", "Nearly all the compounds of Fr from which the hull is built are copies of like elements' compounds, so a missing competing phase is likelier than usual.", "Dy is calculated as trivalent, with its 4f electrons held in the core, so their moment and levels are left out. Its PAW file is pslibrary's, regenerated with an added f projector that was set by agreement with VASP.", "The gap in r²SCAN+rVV10 is usually too narrow, but the 4f levels that are left out, above all Pr's and Tb's, can really lie inside a wide gap, and make the real one narrower still.", "With spin–orbit coupling a gap in r²SCAN+rVV10 is usually too narrow, so it needn't be nearer the real one than the gap without.", "The ground state's values with spin–orbit coupling are our DFT code's without it, plus the changes that VASP finds in r²SCAN, since our DFT code can't add it with our PAW files that hold 4f electrons in the core."], "caution": "The crystal's structure or ground state is in some doubt; see the notes after the results.", "values": {"electron_mass_mₑ": 0.27, "electron_masses_by_direction_mₑ": {"along c": 0.25, "along a": 0.26, "along b": 0.3}, "electron_density_of_states_mass_mₑ": 0.26, "effective_density_of_conduction_states_at_300_K_per_cm3": 3.3e+18, "conduction_bottom_at": "Γ", "distance_to_the_next_conduction_band_eV": 0.24, "hole_mass_mₑ": 0.8, "hole_masses_by_direction_mₑ": {"along a": 0.36, "along c": 1.4, "along b": 4.5}, "hole_density_of_states_mass_mₑ": 1.2, "effective_density_of_valence_states_at_300_K_per_cm3": 3.5e+19, "valence_top_at": "Γ", "distance_to_the_next_valence_band_eV": 0.0}, "structure": {"cell": {"a": 4.243, "b": 16.15, "c": 11.078}, "sites": [["Fr", "4c", 0, 0.2574, 0.25], ["Dy", "4a", 0, 0, 0], ["Cd", "4c", 0, 0.5431, 0.25], ["Se", "4c", 0, 0.9428, 0.25], ["Se", "8f", 0, 0.3817, 0.5432]], "relaxed_in": "r²SCAN+rVV10", "starting_structure": "a guess, made by putting other elements into another crystal's structure, with its cell estimated from like compounds, by learned potentials and a fit to DFT's volumes"}, "ground_state": {"method": "r²SCAN+rVV10", "program": "our DFT code", "energy_above_hull_meV_per_atom": 0, "magnetic_order_without_4f_moments": "none"}, "notes_on_the_results": {"notes": ["The remaining notes are on the crystal's structure and ground state.", "The ground state's band edges weren't searched for again with spin–orbit coupling, so its gap with that may be too wide."]}, "run_times": {"this_property": ["Our DFT code, r²SCAN+rVV10 single point with band energies, 6 runs (12 atoms, 24 k-points): from 20 s (bands at 34 k-points) to 1.7 min (bands at 320 k-points) on 16 vCPUs, summing to 6.6 min.", "BoltzTraP2, band interpolation and Boltzmann transport (12 atoms, 6 bands, 645 irreducible k-points): 11 s on 4 vCPUs (Intel Xeon).", "Together these used 1.8 vCPU-hours."]}}